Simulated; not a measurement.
{"material": "Pmn2₁ Cu₂ZnSiS₄(010) on Pnma Cd₂GeAs₄(100)", "family": "junctions of semiconductors and insulators", "design": {"substrate": "Cd2GeAs4", "film": "Cu2ZnSiS4", "fit": 1}, "method": "One abrupt interface between two stoichiometric slabs in vacuum, at 0 K, with the film strained to the substrate. Indices are on the axes of each space group's standard setting. Each crystal was relaxed beforehand in r²SCAN+rVV10 in VASP. The learned potential PET-MAD ranked its faces and endings, and with D3 chose the arrangement, and but for magnetic metals and some other magnets set the film's thinning and inner displacements and each slab's far face, which DFT holds as they are. r²SCAN+rVV10 in our DFT code (PAW, 480 eV, dipole correction) relaxed up to 6 Å on each side of the interface, and the same atoms of each slab alone, for up to three pairs of endings. The values are those of the pair with the highest work of separation less the cost of its two cuts, which is the potential's less what the bare slabs gain in DFT. Band edges are those of the unstrained bulk crystals in HSE06, plus any spin–orbit shift, lined up by the atoms' potentials in each slab's middle, and followed to the interface along any field there. The spin–orbit shifts of Cd₂GeAs₄ and Cu₂ZnSiS₄ are from r²SCAN in VASP.", "check_against_measurements": {"summary": "The valence offsets were compared with published measurements on 103 pairs, whatever face was measured, and the conduction offsets on 40, many of them derived from measured gaps. They were 0.91 and 0.93 eV off (root mean square). Half of the valence offsets were within 0.38 eV, but 19 missed by over 1 eV, and the worst by 3.9 eV. Sorted afterwards, those with a face that is said to be made neutral by a partly filled plane, or with a warning of a field, did no better than predicting no change, and those with a gap of over 6 eV were about 1.2 eV off. The work and the dipole are unchecked. About a fifth of the library was added after this comparison: most of its magnets, ordered alloys and semimetals, every crystal of over 24 atoms, and those with Pr, Nd or a noble gas.", "properties": {"valence offset": {"bar": "missed, with a mean error in a change of 0.92 eV, against a bar of 0.35 and 1.76 for predicting no change", "least_change_taken_as_resolved": "0.95 eV"}, "conduction offset": {"bar": "missed, with a mean error in a change of 0.70 eV, against a bar of 0.35 and 1.42 for predicting no change", "least_change_taken_as_resolved": "0.95 eV"}}}, "warnings": ["Only those faces of Cd₂GeAs₄ that have small cells were tried, so it may have one of lower energy.", "Nothing tests how far the two crystals would react in time, or whether this interface could be grown. Other faces, endings or oxygen contents can give very different values."], "caution": "Some of these results are doubtful; see the notes after them.", "substrate": {"formula": "Cd2GeAs4", "space_group": "Pnma", "lattice_lengths_A": [7.23, 7.416, 12.73], "face": "(100)", "cells_in_the_ending": 1, "outer_planes_before_relaxing": "Cd₂GeAs₂, As₂ at 0.5 Å, GeAs₂ at 1.2 Å, Cd₂As₂ at 1.5 Å", "on_the_relaxed_bare_face": "each element's outermost atom lies at a depth of 0.0 Å for As, 0.3 Å for Ge and 1.0 Å for Cd", "hse06_gap_eV": 0.73, "r2scan_rvv10_gap_without_spin_orbit_coupling_eV": 0.57, "spin_orbit_coupling_included": true, "bare_ionisation_energy_eV": 5.1, "bare_electron_affinity_eV": 4.37}, "film": {"formula": "Cu2ZnSiS4", "space_group": "Pmn2_1", "lattice_lengths_A": [7.283, 6.384, 6.099], "face": "(010)", "cells_in_the_ending": 1, "outer_planes_before_relaxing": "Cu₂S₂, ZnSiS₂ at 1.1 Å", "on_the_relaxed_bare_face": "each element's outermost atom lies at a depth of 0.0 Å for S, 0.6 Å for Cu, 1.0 Å for Si and 1.1 Å for Zn", "note": "The lattice lengths are the unstrained crystal's, and the bare levels the strained film's.", "hse06_gap_eV": 2.7, "r2scan_rvv10_gap_without_spin_orbit_coupling_eV": 1.81, "spin_orbit_coupling_included": true, "bare_ionisation_energy_eV": 5.8, "bare_electron_affinity_eV": 3.1}, "fit": "2 cells of Cu₂ZnSiS₄(010) on 1 of Cd₂GeAs₄(100), with [100] along [010], in 94.4 Å² and 194 atoms; the film is strained by +4.4% and +1.8% in the plane and −2.3% along its normal", "values": {"valence_offset_eV": -0.63, "conduction_offset_eV": 1.34, "work_of_separation_J_per_m2": 0.61, "shortest_distance_across_A": 2.37, "interface_dipole_eV": 0.07, "alignment": "straddling (type I), with the lower conduction edge in Cd₂GeAs₄ and the higher valence edge in Cd₂GeAs₄"}, "standard_errors": {}, "definitions": {"valence_offset_eV": "The film's valence edge less the substrate's.", "conduction_offset_eV": "The film's conduction edge less the substrate's.", "work_of_separation_J_per_m2": "The energy to part the interface into two relaxed slabs, with the film still strained.", "shortest_distance_across_A": "The shortest distance between an atom of the substrate and one of the film.", "interface_dipole_eV": "How far joining raises the film's levels against the substrate's, from where a common vacuum level puts them."}, "search": ["the learned potential PET-MAD, with D3's dispersion, relaxed 32 placings, and has a work of separation of 0.65 J/m² for this one", "Cd₂GeAs₄ ends, before relaxing and in one cell of its face, in Cd₂GeAs₂, As₂ at 0.5 Å, GeAs₂ at 1.2 Å, Cd₂As₂ at 1.5 Å", "Cu₂ZnSiS₄ ends, before relaxing and in one cell of its face, in Cu₂S₂, ZnSiS₂ at 1.1 Å"], "other_endings": [], "bonding": "shortest distance across 2.37 Å (Cu–As, the film's atom first); contacts within 1.17 times their covalent radii and 0.7 Å of both atoms' shortest: Cu–As 2.1 per nm² at 2.37–2.39 Å, Cu–Ge 1.1 per nm² at 2.39 Å", "structure": {"cell_A": [[7.416, 0.0, 0.0], [0.0, 12.73, 0.0], [0.0, 0.0, 56.0]], "symbols": "As As Cd Cd Ge As As As As Ge Cd Cd As As As As Cd Cd Ge As As As As Ge Cd Cd As As As As Cd Cd Ge As As As As Ge Cd Cd As As As As Cd Cd Ge As As As As Ge Cd Cd As As As As Cd Cd Ge As As As As Ge Cd Cd As As As As Cd Cd Ge As As As As Ge Cd Cd As As As As Cd Cd Ge As As As As Ge Cd Cd As As S S Cu Cu S Si Zn S S Zn Si S Cu Cu S S S S Cu Cu S Si Zn S S Zn Si S Cu Cu S S S S Cu Cu S Si Zn S S Zn Si S Cu Cu S S S S Cu Cu S Si Zn S S Zn Si S Cu Cu S S S S Cu Cu S Si Zn S S Zn Si S Cu Cu S S S S Cu Cu S Si Zn S S Zn Si S Cu Cu S S", "substrate_atoms": 98, "positions_from_the_learned_potential_A": [[1.86, 5.37, 7.09], [1.85, 12.38, 6.8], [0.33, 1.64, 7.7], [3.38, 1.64, 7.7], [5.56, 5.44, 6.97], [3.79, 8.62, 7.41], [7.34, 8.62, 7.4], [3.71, 4.21, 8.16], [7.41, 4.22, 8.16], [1.86, 7.5, 8.37], [0.1, 11.1, 8.44], [3.6, 11.1, 8.44], [5.57, 0.37, 8.58], [5.56, 7.47, 8.59], [1.85, 0.99, 10.66], [1.86, 6.88, 10.76], [0.18, 4.73, 10.75], [3.53, 4.73, 10.75], [5.56, 1.03, 10.88], [3.79, 10.51, 11.11], [7.33, 10.51, 11.11], [3.61, 2.23, 11.77], [0.1, 2.23, 11.77], [1.85, 11.68, 12.02], [7.23, 8.02, 12.11], [3.9, 8.02, 12.11], [5.56, 5.85, 12.12], [5.56, 11.75, 12.28], [1.85, 5.38, 14.23], [1.85, 12.22, 14.39], [0.19, 1.66, 14.4], [3.52, 1.66, 14.4], [5.56, 5.31, 14.49], [3.81, 8.59, 14.74], [7.32, 8.59, 14.74], [3.61, 4.14, 15.39], [0.1, 4.14, 15.39], [1.85, 7.42, 15.64], [7.23, 11.07, 15.73], [3.9, 11.07, 15.73], [5.56, 0.51, 15.74], [5.56, 7.35, 15.89], [1.85, 0.98, 17.85], [1.85, 6.88, 18.0], [0.19, 4.71, 18.01], [3.52, 4.71, 18.01], [5.56, 1.05, 18.1], [3.81, 10.5, 18.35], [7.32, 10.5, 18.35], [3.61, 2.23, 19.0], [0.1, 2.23, 19.0], [1.85, 11.68, 19.25], [7.23, 8.02, 19.34], [3.9, 8.02, 19.34], [5.56, 5.85, 19.35], [5.56, 11.75, 19.51], [1.85, 5.38, 21.46], [1.85, 12.22, 21.62], [0.19, 1.66, 21.63], [3.52, 1.66, 21.63], [5.56, 5.31, 21.72], [3.81, 8.59, 21.97], [7.32, 8.59, 21.97], [3.61, 4.14, 22.62], [0.1, 4.14, 22.62], [1.85, 7.42, 22.87], [7.23, 11.07, 22.96], [3.9, 11.07, 22.96], [5.56, 0.51, 22.97], [5.56, 7.35, 23.12], [1.85, 0.98, 25.08], [1.85, 6.88, 25.23], [0.19, 4.71, 25.24], [3.52, 4.71, 25.24], [5.56, 1.05, 25.33], [3.81, 10.5, 25.58], [7.32, 10.5, 25.58], [3.62, 2.22, 26.24], [0.09, 2.22, 26.24], [1.86, 11.7, 26.48], [7.25, 8.02, 26.6], [3.87, 8.01, 26.6], [5.56, 5.87, 26.54], [5.56, 11.74, 26.71], [1.78, 5.27, 28.69], [1.87, 12.32, 28.82], [0.0, 1.67, 28.88], [3.72, 1.67, 28.89], [5.52, 5.16, 28.87], [3.67, 8.49, 29.19], [7.36, 8.51, 29.2], [3.58, 4.14, 29.89], [0.02, 4.13, 29.92], [1.8, 7.25, 30.25], [7.09, 11.08, 29.66], [3.98, 11.01, 29.88], [5.56, 0.39, 30.36], [5.51, 7.26, 30.19], [1.64, 0.17, 49.2], [5.57, 0.17, 49.2], [1.69, 10.78, 48.59], [5.51, 10.77, 48.59], [7.31, 9.45, 48.32], [7.31, 0.89, 48.19], [3.61, 0.9, 48.08], [3.6, 9.71, 48.05], [7.32, 0.19, 46.14], [7.31, 10.52, 46.19], [3.61, 10.49, 46.04], [3.61, 12.65, 45.94], [1.75, 7.39, 45.08], [5.47, 7.38, 45.08], [1.85, 9.7, 45.05], [5.36, 9.7, 45.05], [1.65, 0.14, 42.94], [5.57, 0.14, 42.93], [1.75, 10.55, 42.9], [5.44, 10.55, 42.89], [7.31, 9.46, 42.02], [7.32, 0.92, 41.93], [3.6, 0.94, 41.82], [3.59, 9.71, 41.81], [7.3, 0.16, 39.92], [7.31, 10.49, 39.92], [3.61, 10.47, 39.81], [3.6, 12.65, 39.72], [1.74, 7.37, 38.84], [5.46, 7.37, 38.84], [1.86, 9.69, 38.81], [5.36, 9.69, 38.8], [1.64, 0.15, 36.7], [5.56, 0.15, 36.7], [1.74, 10.56, 36.66], [5.46, 10.57, 36.65], [7.31, 9.47, 35.77], [7.31, 0.94, 35.7], [3.6, 1.0, 35.62], [3.59, 9.71, 35.62], [7.3, 0.17, 33.69], [7.31, 10.49, 33.67], [3.58, 10.47, 33.62], [3.64, 12.65, 33.52], [1.79, 7.43, 32.63], [5.44, 7.42, 32.61], [1.86, 9.77, 32.54], [5.32, 9.74, 32.58], [1.64, 6.54, 49.2], [5.57, 6.54, 49.2], [1.69, 4.41, 48.59], [5.51, 4.41, 48.59], [7.31, 3.09, 48.32], [7.31, 7.26, 48.19], [3.61, 7.26, 48.08], [3.6, 3.34, 48.05], [7.32, 6.55, 46.14], [7.31, 4.16, 46.19], [3.61, 4.12, 46.04], [3.61, 6.29, 45.94], [1.75, 1.02, 45.08], [5.47, 1.02, 45.08], [1.85, 3.33, 45.05], [5.36, 3.33, 45.05], [1.65, 6.51, 42.94], [5.57, 6.51, 42.93], [1.75, 4.19, 42.9], [5.44, 4.19, 42.89], [7.31, 3.1, 42.02], [7.32, 7.29, 41.93], [3.6, 7.3, 41.82], [3.59, 3.34, 41.81], [7.3, 6.53, 39.92], [7.31, 4.12, 39.92], [3.61, 4.11, 39.81], [3.6, 6.28, 39.72], [1.74, 1.01, 38.84], [5.46, 1.01, 38.84], [1.86, 3.33, 38.81], [5.36, 3.33, 38.8], [1.64, 6.52, 36.67], [5.57, 6.52, 36.67], [1.74, 4.21, 36.67], [5.48, 4.22, 36.67], [7.32, 3.11, 35.8], [7.31, 7.3, 35.64], [3.6, 7.31, 35.55], [3.61, 3.39, 35.63], [7.32, 6.55, 33.62], [7.31, 4.12, 33.65], [3.63, 4.08, 33.59], [3.62, 6.27, 33.45], [1.83, 1.16, 33.16], [5.45, 1.05, 32.64], [1.87, 3.31, 32.62], [5.36, 3.33, 32.6]], "relaxed_positions_A": [[1.86, 5.37, 7.09], [1.85, 12.38, 6.8], [0.33, 1.64, 7.7], [3.38, 1.64, 7.7], [5.56, 5.44, 6.97], [3.79, 8.62, 7.41], [7.34, 8.62, 7.4], [3.71, 4.21, 8.16], [7.41, 4.22, 8.16], [1.86, 7.5, 8.37], [0.1, 11.1, 8.44], [3.6, 11.1, 8.44], [5.57, 0.37, 8.58], [5.56, 7.47, 8.59], [1.85, 0.99, 10.66], [1.86, 6.88, 10.76], [0.18, 4.73, 10.75], [3.53, 4.73, 10.75], [5.56, 1.03, 10.88], [3.79, 10.51, 11.11], [7.33, 10.51, 11.11], [3.61, 2.23, 11.77], [0.1, 2.23, 11.77], [1.85, 11.68, 12.02], [7.23, 8.02, 12.11], [3.9, 8.02, 12.11], [5.56, 5.85, 12.12], [5.56, 11.75, 12.28], [1.85, 5.38, 14.23], [1.85, 12.22, 14.39], [0.19, 1.66, 14.4], [3.52, 1.66, 14.4], [5.56, 5.31, 14.49], [3.81, 8.59, 14.74], [7.32, 8.59, 14.74], [3.61, 4.14, 15.39], [0.1, 4.14, 15.39], [1.85, 7.42, 15.64], [7.23, 11.07, 15.73], [3.9, 11.07, 15.73], [5.56, 0.51, 15.74], [5.56, 7.35, 15.89], [1.85, 0.98, 17.85], [1.85, 6.88, 18.0], [0.19, 4.71, 18.01], [3.52, 4.71, 18.01], [5.56, 1.05, 18.1], [3.81, 10.5, 18.35], [7.32, 10.5, 18.35], [3.61, 2.23, 19.0], [0.1, 2.23, 19.0], [1.85, 11.68, 19.25], [7.23, 8.02, 19.34], [3.9, 8.02, 19.34], [5.56, 5.85, 19.35], [5.56, 11.75, 19.51], [1.85, 5.38, 21.46], [1.85, 12.22, 21.62], [0.19, 1.66, 21.63], [3.52, 1.66, 21.63], [5.56, 5.31, 21.72], [3.81, 8.59, 21.97], [7.32, 8.59, 21.97], [3.61, 4.14, 22.62], [0.1, 4.14, 22.62], [1.85, 7.42, 22.87], [7.23, 11.07, 22.96], [3.9, 11.07, 22.96], [5.56, 0.51, 22.97], [5.56, 7.35, 23.12], [1.85, 0.98, 25.08], [1.85, 6.88, 25.23], [0.19, 4.71, 25.24], [3.52, 4.71, 25.24], [5.56, 1.05, 25.33], [3.81, 10.5, 25.58], [7.32, 10.5, 25.58], [3.6, 2.23, 26.23], [0.1, 2.22, 26.23], [1.86, 11.68, 26.49], [7.21, 8.02, 26.57], [3.9, 8.02, 26.58], [5.56, 5.85, 26.54], [5.56, 11.73, 26.72], [1.8, 5.22, 28.79], [1.88, 12.24, 28.84], [-0.01, 1.55, 28.86], [3.74, 1.54, 28.84], [5.53, 5.18, 28.88], [3.68, 8.46, 29.19], [7.34, 8.48, 29.18], [3.59, 4.03, 29.81], [0.03, 4.02, 29.86], [1.8, 7.31, 30.31], [7.06, 11.03, 29.68], [3.99, 10.94, 29.97], [5.55, 0.36, 30.39], [5.52, 7.25, 30.24], [1.63, 0.21, 49.23], [5.56, 0.21, 49.23], [1.68, 10.81, 48.62], [5.5, 10.81, 48.62], [7.3, 9.49, 48.35], [7.3, 0.93, 48.21], [3.59, 0.94, 48.11], [3.59, 9.74, 48.08], [7.3, 0.23, 46.17], [7.3, 10.56, 46.21], [3.59, 10.53, 46.07], [3.6, 12.69, 45.96], [1.74, 7.43, 45.11], [5.45, 7.42, 45.1], [1.84, 9.73, 45.08], [5.35, 9.73, 45.08], [1.64, 0.18, 42.97], [5.56, 0.18, 42.96], [1.73, 10.59, 42.93], [5.43, 10.59, 42.92], [7.3, 9.5, 42.05], [7.31, 0.96, 41.96], [3.59, 0.98, 41.85], [3.58, 9.75, 41.84], [7.29, 0.2, 39.95], [7.3, 10.53, 39.95], [3.6, 10.51, 39.84], [3.59, 12.68, 39.74], [1.72, 7.41, 38.87], [5.45, 7.41, 38.87], [1.85, 9.73, 38.84], [5.35, 9.73, 38.83], [1.63, 0.18, 36.73], [5.54, 0.18, 36.72], [1.72, 10.61, 36.7], [5.45, 10.6, 36.68], [7.3, 9.51, 35.8], [7.3, 0.97, 35.72], [3.59, 1.03, 35.63], [3.58, 9.75, 35.64], [7.28, 0.21, 33.71], [7.29, 10.53, 33.7], [3.57, 10.51, 33.64], [3.62, 12.69, 33.53], [1.79, 7.48, 32.69], [5.43, 7.45, 32.62], [1.84, 9.8, 32.56], [5.31, 9.77, 32.61], [1.63, 6.58, 49.23], [5.56, 6.58, 49.23], [1.68, 4.45, 48.62], [5.5, 4.45, 48.62], [7.3, 3.13, 48.35], [7.3, 7.3, 48.21], [3.59, 7.3, 48.11], [3.59, 3.38, 48.08], [7.3, 6.59, 46.17], [7.3, 4.2, 46.21], [3.59, 4.16, 46.07], [3.6, 6.33, 45.96], [1.74, 1.06, 45.11], [5.45, 1.06, 45.1], [1.84, 3.37, 45.08], [5.35, 3.37, 45.08], [1.64, 6.54, 42.97], [5.56, 6.55, 42.96], [1.73, 4.23, 42.93], [5.43, 4.23, 42.92], [7.3, 3.13, 42.05], [7.31, 7.33, 41.96], [3.59, 7.34, 41.85], [3.58, 3.38, 41.84], [7.29, 6.57, 39.95], [7.3, 4.16, 39.95], [3.6, 4.15, 39.84], [3.59, 6.32, 39.74], [1.72, 1.04, 38.87], [5.45, 1.05, 38.87], [1.85, 3.36, 38.84], [5.35, 3.37, 38.83], [1.63, 6.55, 36.71], [5.56, 6.56, 36.7], [1.73, 4.24, 36.7], [5.47, 4.25, 36.69], [7.3, 3.14, 35.82], [7.3, 7.33, 35.68], [3.59, 7.36, 35.59], [3.6, 3.42, 35.65], [7.31, 6.59, 33.66], [7.31, 4.17, 33.69], [3.62, 4.12, 33.61], [3.61, 6.32, 33.49], [1.81, 1.21, 33.16], [5.45, 1.11, 32.63], [1.86, 3.37, 32.63], [5.36, 3.38, 32.62]], "largest_force_eV_per_A": 0.03}, "notes_on_the_results": {"warnings": ["Alone, the slab of Cd₂GeAs₄ has states deep in its gap, as a face that isn't fully reconstructed does. Its bare levels, the dipole and the work may therefore be far from a real surface's, and so may the line-up where the crystals hardly bond.", "The joined cell has next to no gap in r²SCAN, so the offsets depend on how the states there are filled.", "The comparison with measurements had no search of the whole zone, and took every spin–orbit shift from r²SCAN, so it doesn't test how the edges of Cd₂GeAs₄ are found here."]}, "run_times": ["structure search with the learned potential PET-MAD and D3 (194 atoms): 405 s on 16 vCPUs (AMD EPYC).", "r²SCAN+rVV10 potentials and edges of a bulk crystal in our DFT code, 2 runs (16 to 28 atoms): 20 to 27 s each on 16 vCPUs (AMD EPYC).", "HSE06 band edges of a bulk crystal in our DFT code (28 atoms): 53 s on 60 vCPUs (AMD EPYC).", "HSE06 band edges of a bulk crystal in our DFT code (16 atoms): 15 s on 16 vCPUs (AMD EPYC).", "r²SCAN+rVV10 relaxation of a slab in our DFT code, 3 runs (96 to 194 atoms): 96 to 799 s each on 16 vCPUs (AMD EPYC).", "r²SCAN+rVV10 single point of a slab in our DFT code, 3 runs (96 to 194 atoms): 55 to 547 s each on 16 vCPUs (AMD EPYC).", "HSE06 band edges of Cd₂GeAs₄, at listed points and over the zone, in our DFT code (28 atoms): 30 s on 16 vCPUs (AMD EPYC).", "HSE06 band edges of Cu₂ZnSiS₄, at listed points and over the zone, in our DFT code (16 atoms): 20 s on 16 vCPUs (AMD EPYC)."]}